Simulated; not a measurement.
{"formula": "Rb2Ra3Br8", "space_group": "C2/m", "property": "orbital make-up of the electronic states", "method": {"name": "r²SCAN+rVV10, with Löwdin's projections of the states", "program": "our DFT code", "known_error": "In our tests on 61 crystals, our DFT code and VASP agreed within 0.05 eV on a centre and 1 point on a share nine times in ten, but another choice of orbitals often changes a share by 10 to 60% of itself, and typically moves a centre by 0.1 eV, or by 0.3 for an early metal's d and 0.7 for a metal's p."}, "notes": ["Our DFT code projects the states on free atoms' orbitals, made orthogonal by Löwdin's method, and our own script averages over energy, so counts and shares are approximate.", "A shell's centre is the mean energy of the middle 80% of its filled states, over all its element's atoms, and its marks are the means around their 10% and 90% points. Its count includes its share of the bonds, so a formally empty shell has one too.", "Energies are from the valence-band top, and states are counted down to −17 eV. A shell may have gaps between its marks, so its centre is a mean and needn't be a level. Weight in a distant band can pull a mark far out, and the centre too.", "The shares of the highest filled and the lowest empty state are means over any states that are degenerate with them. Those within 0.3 eV can differ, since a flatter band nearby can outweigh that state.", "The empty d shell of Ra is projected on for the shares, and not for the counts.", "The d shell of Ra is wide enough to take in part of the neighbours' states, so its weight in the filled states can be too high.", "These states are calculated without spin–orbit coupling, which would split Br 4p and Rb 4p.", "The remaining notes are on the crystal's structure and ground state.", "Nearly all the compounds of Ra from which the hull is built are copies of like elements' compounds, so a missing competing phase is likelier than usual.", "The gap of a halide in r²SCAN+rVV10 is typically 25 to 35% too narrow, by our tests."], "caution": "Some of these results are doubtful; see the notes after them.", "values": {"filled_shells": {"Rb 4p": {"electrons_per_atom": 6.0, "centre_eV": -8.85, "lower_mark_eV": -8.9, "upper_mark_eV": -8.8}, "Br 4p": {"electrons_per_atom": 5.8, "centre_eV": -0.6, "lower_mark_eV": -1.2, "upper_mark_eV": -0.1}}, "shares_within_0.3_eV_of_the_valence_band_top_percent": {"Br 4p": 96, "Ra 6d": 2, "the rest": 2}, "shares_within_0.3_eV_of_the_conduction_band_bottom_percent": {"Ra 6d": 5, "Br 4p": 2, "the rest": 93}, "shares_of_the_highest_filled_state_percent": {"Br 4p": 98, "the rest": 2}, "shares_of_the_lowest_empty_state_percent": {"Ra 6d": 4, "the rest": 96}}, "structure": {"cell": {"a": 16.656, "b": 9.939, "c": 8.294, "beta": 111.96}, "sites": [["Rb", "4i", 0.2758, 0, 0.8548], ["Ra", "2a", 0, 0, 0], ["Ra", "4h", 0, 0.2614, 0.5], ["Br", "4i", 0.1101, 0, 0.4283], ["Br", "4i", 0.3877, 0, 0.5834], ["Br", "8j", 0.1225, 0.221, 0.9101]], "relaxed_in": "r²SCAN+rVV10", "starting_structure": "a guess, made by putting other elements into a known structure and scaling its cell"}, "ground_state": {"method": "r²SCAN+rVV10", "program": "our DFT code", "energy_above_hull_meV_per_atom": 140, "magnetic_order": "none"}, "notes_on_the_results": {"notes": ["The highest energy at which Rb 4p holds most of the states is −8.76 eV, and the next band begins 7.30 eV above that.", "The rest of the states lies in shells that aren't named, such as most elements' outer s, or in no orbital, as between the atoms. At the conduction-band bottom it is so large that the named shells are a poor description. Most metals' empty p shells aren't projected on, so their neighbours' counts and shares take in part of that weight."]}, "run_times": {"this_property": ["Our DFT code, r²SCAN+rVV10 single point with density of states, 2 runs (13 atoms, 36 k-points, 392-point k-mesh for the density of states): 90 s to 2.2 min each on 16 vCPUs (Intel Xeon).", "Of these, the runs added for the analysis of the shells (methods run: r²SCAN+rVV10) used 35 vCPU-minutes.", "Of these, the runs added for the analysis of the band edges (methods run: r²SCAN+rVV10) used 24 vCPU-minutes.", "A calculation may also rest on runs that weren't added for it."]}}